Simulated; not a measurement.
{"material": "P6₃/mmc Ti(10-10) on Pmn2₁ AgCu₂PS₄(010)", "family": "metals on semiconductors and insulators", "design": {"substrate": "AgCu2PS4", "film": "Ti", "fit": 1}, "method": "One abrupt interface between two stoichiometric slabs in vacuum, at 0 K, with the film strained to the substrate. Indices are on the axes of each space group's standard setting. Each crystal was relaxed beforehand in r²SCAN+rVV10 in VASP. The learned potential PET-MAD ranked its faces and endings, and with D3 chose the arrangement, and but for magnetic metals and some other magnets set the film's thinning and inner displacements and each slab's far face, which DFT holds as they are. r²SCAN+rVV10 in our DFT code (PAW, 480 eV, dipole correction) relaxed up to 6 Å on each side of the interface, and the same atoms of each slab alone, for up to three pairs of endings. The values are those of the pair with the highest work of separation less the cost of its two cuts, which is the potential's less what the bare slabs gain in DFT. Band edges are those of the unstrained bulk crystals in HSE06, plus any spin–orbit shift from r²SCAN in VASP, lined up by the atoms' potentials in each slab's middle, and followed to the interface along any field there.", "check_against_measurements": {"summary": "The barriers were compared with published measurements on 249 pairs, whatever face was measured and with a pair's two barriers related by its measured gap, and were 0.45 eV off for electrons and 0.53 for holes (root mean square), with the largest misses on wide gaps. Their differences between two substrates under one metal beat predicting none, though for electrons only narrowly without the gaps of over 5 eV, but those between two metals on one substrate didn't: they were 0.44 eV off against 0.38, though 70% of those measured at 0.2 eV or more had the right sign. The works were compared with those of 62 pairs, mostly from liquid drops on ceramics or glass and then raised by 28% (the median by which the solid metals' calculated surface energies exceed their liquids' measured surface tensions), and were 0.76 J/m² too high on average, most of all on nitrides, SiC and diamond, and their differences were worse than predicting none (1.04 against 0.54 J/m²). The dipole is unchecked. Where two metals' barriers were calculated to differ by 0.65 eV or more, the measured difference was typically a third of that, so a ranking of metals is the calculation's, and may not hold in real contacts. The 25 electron barriers that were calculated at 0.6 eV or less, with 1.5 eV or more for holes, were 0.5 eV too low on average. About a fifth of the library was added after this comparison: most of its magnets, ordered alloys and semimetals, every crystal of over 24 atoms, and those with Pr, Nd or a noble gas. Eleven electron barriers with those metals, seven of them Cr's, were then 0.77 eV off, or 0.43 without Cr on BN, which was 2.2 eV too low. Three more were stopped unfinished.", "properties": {"electron barrier": {"bar": "missed, with an error in a change of substrate of 0.63 eV, against a bar of 0.40 and 1.31 for predicting no change", "least_change_taken_as_resolved": "0.65 eV"}, "hole barrier": {"bar": "missed, with an error in a change of substrate of 0.80 eV, against a bar of 0.40 and 1.71 for predicting no change", "least_change_taken_as_resolved": "0.8 eV"}}, "failed": {"a barrier's change between two metals on one substrate": "an error of 0.44 eV, against a bar of 0.40 and 0.38 for predicting no change", "work of separation": "an error in a change of 1.04 J/m², against a bar of 0.45 and 0.54 for predicting no change"}}, "known_limit": "Against measurements of liquid metals on crystals with a gap, this method's works of separation did worse than predicting no change. They are those of ideal, clean faces, and can be many times the measured ones, above all on diamond, SiC and nitrides.", "warnings": ["Nothing tests how far the two crystals would react in time, or whether this interface could be grown. Other faces, endings or oxygen contents can give very different values."], "caution": "Some of these results are doubtful; see the notes after them.", "substrate": {"formula": "AgCu2PS4", "space_group": "Pmn2_1", "lattice_lengths_A": [7.581, 6.244, 6.148], "face": "(010)", "cells_in_the_ending": 1, "outer_planes_before_relaxing": "Cu₂S₂, PS at 0.8 Å, AgS at 1.2 Å, AgS at 3.0 Å", "on_the_relaxed_bare_face": "each element's outermost atom lies at a depth of 0.0 Å for S, 0.8 Å for Cu, 0.9 Å for P and 1.2 Å for Ag", "hse06_gap_eV": 2.49, "r2scan_rvv10_gap_without_spin_orbit_coupling_eV": 1.58, "spin_orbit_coupling_included": true, "bare_ionisation_energy_eV": 5.96, "bare_electron_affinity_eV": 3.46}, "film": {"formula": "Ti", "space_group": "P6_3/mmc", "lattice_lengths_A": [2.93, 2.93, 4.638], "face": "(10-10)", "cells_in_the_ending": 1, "outer_planes_before_relaxing": "Ti, Ti at 0.8 Å, Ti at 2.5 Å", "note": "The lattice lengths are the unstrained crystal's, and the bare levels the strained film's.", "bare_work_function_eV": 3.91}, "fit": "7 cells of Ti(10-10) on 2 of AgCu₂PS₄(010), with [1-21-1] along [101], in 93.2 Å² and 166 atoms; the film is strained by +0.8% and −2.8% in the plane and +1.5% along its normal", "values": {"electron_barrier_eV": 1.8, "hole_barrier_eV": 0.7, "work_of_separation_J_per_m2": 3.73, "shortest_distance_across_A": 2.3, "interface_dipole_eV": -1.35}, "standard_errors": {}, "definitions": {"electron_barrier_eV": "The substrate's conduction edge less the Fermi level.", "hole_barrier_eV": "The Fermi level less the substrate's valence edge.", "work_of_separation_J_per_m2": "The energy to part the interface into two relaxed slabs, with the film still strained.", "shortest_distance_across_A": "The shortest distance between an atom of the substrate and one of the film.", "interface_dipole_eV": "How far joining raises the film's levels against the substrate's, from where a common vacuum level puts them."}, "search": ["the learned potential PET-MAD, with D3's dispersion, relaxed 32 placings, and has a work of separation of 3.91 J/m² for this one", "AgCu₂PS₄ ends, before relaxing and in one cell of its face, in Cu₂S₂, PS at 0.8 Å, AgS at 1.2 Å, AgS at 3.0 Å", "Ti ends, before relaxing and in one cell of its face, in Ti, Ti at 0.8 Å, Ti at 2.5 Å"], "other_endings": [], "bonding": "shortest distance across 2.30 Å (Ti–S, the film's atom first); contacts within 1.17 times their covalent radii and 0.7 Å of both atoms' shortest: Ti–S 23.6 per nm² at 2.30–2.69 Å, Ti–P 2.1 per nm² at 2.33–2.94 Å, Ti–Cu 12.9 per nm² at 2.55–2.89 Å", "structure": {"cell_A": [[6.148, 7.581, 0.0], [-6.148, 7.581, 0.0], [0.0, 0.0, 43.2]], "symbols": "S S Cu Cu S P Ag S S Ag P S Cu Cu S S S S Cu Cu S P Ag S S Ag P S Cu Cu S S S S Cu Cu S P Ag S S Ag P S Cu Cu S S S S Cu Cu S P Ag S S Ag P S Cu Cu S S S S Cu Cu S P Ag S S Ag P S Cu Cu S S S S Cu Cu S P Ag S S Ag P S Cu Cu S S Ti Ti Ti Ti Ti Ti Ti Ti Ti Ti Ti Ti Ti Ti Ti Ti Ti Ti Ti Ti Ti Ti Ti Ti Ti Ti Ti Ti Ti Ti Ti Ti Ti Ti Ti Ti Ti Ti Ti Ti Ti Ti Ti Ti Ti Ti Ti Ti Ti Ti Ti Ti Ti Ti Ti Ti Ti Ti Ti Ti Ti Ti Ti Ti Ti Ti Ti Ti Ti Ti", "substrate_atoms": 96, "positions_from_the_learned_potential_A": [[-0.81, 9.71, 6.78], [-0.81, 13.06, 6.79], [-2.88, 9.57, 7.58], [3.26, 5.6, 7.58], [2.01, 3.8, 7.29], [-0.05, 11.38, 7.69], [6.08, 7.6, 8.02], [-3.68, 7.59, 8.2], [-0.53, 11.37, 9.75], [3.07, 3.79, 9.75], [-3.1, 7.58, 10.2], [-1.04, 7.58, 10.39], [0.01, 1.93, 10.92], [0.01, 5.64, 10.92], [-3.87, 9.28, 11.09], [2.28, 5.89, 11.09], [-0.79, 9.7, 13.08], [-0.79, 13.05, 13.08], [-3.04, 9.46, 13.23], [3.1, 5.71, 13.23], [2.03, 3.79, 13.82], [-0.02, 11.37, 14.03], [-6.14, 7.58, 14.28], [-3.64, 7.58, 14.38], [-0.56, 11.37, 16.03], [-3.06, 11.37, 16.13], [-3.1, 7.58, 16.38], [-1.04, 7.58, 16.59], [0.03, 1.92, 17.18], [0.03, 5.67, 17.18], [-3.86, 9.26, 17.32], [2.29, 5.91, 17.32], [-0.76, 9.7, 19.34], [-0.66, 13.06, 19.38], [-3.09, 9.42, 19.57], [3.22, 5.52, 19.38], [2.06, 3.79, 20.21], [0.12, 11.38, 20.23], [0.02, 0.23, 21.1], [-3.63, 7.57, 20.89], [-0.48, 11.2, 22.27], [3.19, 4.91, 22.35], [-3.51, 7.38, 23.03], [-0.11, 7.37, 23.04], [-5.01, 8.73, 24.03], [-0.16, 5.31, 24.13], [-2.05, 9.86, 24.58], [2.32, 6.28, 24.69], [-0.81, 2.13, 6.78], [-0.81, 5.48, 6.79], [3.26, 9.57, 7.58], [-2.89, 5.6, 7.58], [2.01, 11.38, 7.29], [-0.05, 3.8, 7.69], [-0.06, 7.6, 8.02], [2.46, 7.59, 8.2], [-0.53, 3.79, 9.75], [-3.07, 3.79, 9.75], [3.05, 7.58, 10.2], [5.11, 7.58, 10.39], [0.01, 9.52, 10.92], [0.01, 13.23, 10.92], [2.28, 9.28, 11.09], [-3.87, 5.89, 11.09], [-0.79, 2.12, 13.08], [-0.79, 5.47, 13.08], [3.1, 9.46, 13.23], [-3.04, 5.71, 13.23], [2.03, 11.37, 13.82], [-0.02, 3.79, 14.03], [0.01, 7.58, 14.28], [2.51, 7.58, 14.38], [-0.56, 3.79, 16.03], [-3.06, 3.79, 16.13], [3.05, 7.58, 16.38], [5.11, 7.58, 16.59], [0.03, 9.5, 17.18], [0.03, 13.25, 17.18], [2.29, 9.26, 17.32], [-3.86, 5.91, 17.32], [-0.69, 2.16, 19.3], [-0.8, 5.53, 19.32], [3.22, 9.64, 19.33], [-3.08, 5.79, 19.53], [2.17, 11.4, 20.25], [-0.09, 3.85, 20.38], [0.16, 7.56, 20.47], [2.69, 7.6, 20.19], [1.27, 3.37, 23.48], [-1.13, 3.08, 22.56], [3.89, 7.29, 21.86], [5.35, 7.31, 24.58], [0.88, 9.33, 22.35], [0.96, 11.1, 24.02], [3.03, 8.97, 23.02], [-3.05, 4.25, 24.4], [0.78, 5.76, 36.42], [1.22, 8.47, 35.52], [2.1, 6.31, 34.0], [2.55, 9.02, 33.06], [0.79, 5.76, 31.44], [1.23, 8.47, 30.5], [2.08, 6.33, 28.9], [2.49, 8.98, 27.68], [0.82, 5.82, 26.53], [1.31, 8.38, 24.93], [-3.61, 9.01, 36.42], [2.98, 4.14, 35.52], [-2.29, 9.56, 34.0], [-1.84, 12.27, 33.06], [-3.6, 9.01, 31.44], [2.99, 4.14, 30.5], [-2.25, 9.5, 28.88], [-1.89, 12.2, 27.85], [-3.53, 9.06, 26.43], [2.83, 4.1, 25.34], [-1.85, 4.68, 36.42], [-1.41, 7.39, 35.52], [-0.53, 5.22, 34.0], [-0.09, 7.94, 33.06], [-1.84, 4.68, 31.44], [-1.4, 7.39, 30.5], [-0.59, 5.26, 28.9], [-0.15, 7.91, 27.61], [-1.82, 4.81, 26.36], [-1.64, 7.5, 24.76], [-0.09, 0.34, 36.42], [0.35, 3.05, 35.52], [-4.92, 8.47, 34.0], [1.67, 3.6, 33.06], [-0.09, 0.35, 31.44], [0.35, 3.06, 30.5], [-4.91, 8.45, 28.97], [1.62, 3.57, 27.98], [0.09, 0.5, 26.59], [0.3, 3.17, 25.59], [1.66, 11.17, 36.42], [-4.04, 6.3, 35.52], [-3.17, 4.14, 34.0], [-2.72, 6.85, 33.06], [1.67, 11.18, 31.44], [-4.04, 6.31, 30.5], [-3.23, 4.19, 28.87], [-2.82, 6.86, 27.62], [1.74, 11.2, 26.42], [-4.35, 6.29, 24.93], [3.42, 6.84, 36.42], [3.86, 9.55, 35.52], [4.74, 7.39, 34.0], [-0.97, 2.52, 33.06], [3.43, 6.85, 31.44], [3.87, 9.56, 30.5], [4.73, 7.39, 28.95], [-1.11, 2.56, 27.9], [3.67, 6.9, 26.48], [3.95, 9.55, 25.18], [-0.97, 10.09, 36.42], [-0.53, 12.8, 35.52], [0.35, 10.64, 34.0], [0.79, 13.35, 33.06], [-0.96, 10.1, 31.44], [-0.53, 12.81, 30.5], [0.36, 10.62, 28.94], [0.7, 13.31, 27.74], [-0.74, 10.12, 26.47], [-0.74, 12.59, 25.15]], "relaxed_positions_A": [[-0.81, 9.71, 6.78], [-0.81, 13.06, 6.79], [-2.88, 9.57, 7.58], [3.26, 5.6, 7.58], [2.01, 3.8, 7.29], [-0.05, 11.38, 7.69], [6.08, 7.6, 8.02], [-3.68, 7.59, 8.2], [-0.53, 11.37, 9.75], [3.07, 3.79, 9.75], [-3.1, 7.58, 10.2], [-1.04, 7.58, 10.39], [0.01, 1.93, 10.92], [0.01, 5.64, 10.92], [-3.87, 9.28, 11.09], [2.28, 5.89, 11.09], [-0.79, 9.7, 13.08], [-0.79, 13.05, 13.08], [-3.04, 9.46, 13.23], [3.1, 5.71, 13.23], [2.03, 3.79, 13.82], [-0.02, 11.37, 14.03], [-6.14, 7.58, 14.28], [-3.64, 7.58, 14.38], [-0.56, 11.37, 16.03], [-3.06, 11.37, 16.13], [-3.1, 7.58, 16.38], [-1.04, 7.58, 16.59], [0.03, 1.92, 17.18], [0.03, 5.67, 17.18], [-3.86, 9.26, 17.32], [2.29, 5.91, 17.32], [-0.77, 9.68, 19.35], [-0.68, 13.06, 19.39], [-3.09, 9.47, 19.53], [3.18, 5.56, 19.41], [2.02, 3.8, 20.23], [0.1, 11.37, 20.26], [-0.01, 0.18, 21.04], [-3.62, 7.56, 20.86], [-0.5, 11.17, 22.3], [3.18, 4.93, 22.33], [-3.71, 7.29, 22.96], [-0.24, 7.35, 23.08], [-4.99, 8.7, 24.15], [-0.06, 5.35, 24.21], [-2.14, 9.74, 24.63], [2.28, 6.27, 24.74], [-0.81, 2.13, 6.78], [-0.81, 5.48, 6.79], [3.26, 9.57, 7.58], [-2.89, 5.6, 7.58], [2.01, 11.38, 7.29], [-0.05, 3.8, 7.69], [-0.06, 7.6, 8.02], [2.46, 7.59, 8.2], [-0.53, 3.79, 9.75], [-3.07, 3.79, 9.75], [3.05, 7.58, 10.2], [5.11, 7.58, 10.39], [0.01, 9.52, 10.92], [0.01, 13.23, 10.92], [2.28, 9.28, 11.09], [-3.87, 5.89, 11.09], [-0.79, 2.12, 13.08], [-0.79, 5.47, 13.08], [3.1, 9.46, 13.23], [-3.04, 5.71, 13.23], [2.03, 11.37, 13.82], [-0.02, 3.79, 14.03], [0.01, 7.58, 14.28], [2.51, 7.58, 14.38], [-0.56, 3.79, 16.03], [-3.06, 3.79, 16.13], [3.05, 7.58, 16.38], [5.11, 7.58, 16.59], [0.03, 9.5, 17.18], [0.03, 13.25, 17.18], [2.29, 9.26, 17.32], [-3.86, 5.91, 17.32], [-0.7, 2.13, 19.32], [-0.8, 5.51, 19.29], [3.2, 9.63, 19.35], [-3.08, 5.76, 19.51], [2.16, 11.39, 20.28], [-0.13, 3.84, 20.38], [0.07, 7.54, 20.5], [2.62, 7.61, 20.27], [1.18, 3.33, 23.5], [-1.37, 3.57, 22.5], [3.85, 7.31, 21.91], [5.27, 7.41, 24.61], [0.82, 9.26, 22.41], [0.9, 11.09, 24.1], [2.97, 8.96, 23.08], [-3.01, 4.21, 24.45], [0.82, 5.79, 36.51], [1.26, 8.5, 35.61], [2.14, 6.34, 34.09], [2.58, 9.05, 33.15], [0.83, 5.79, 31.53], [1.26, 8.5, 30.59], [2.15, 6.37, 29.03], [2.56, 8.99, 27.71], [0.85, 5.83, 26.63], [1.28, 8.38, 25.03], [-3.57, 9.04, 36.51], [3.01, 4.17, 35.61], [-2.25, 9.59, 34.09], [-1.81, 12.3, 33.15], [-3.57, 9.04, 31.53], [3.02, 4.17, 30.59], [-2.18, 9.54, 28.98], [-1.81, 12.25, 27.82], [-3.53, 9.09, 26.57], [2.9, 4.1, 25.36], [-1.82, 4.71, 36.51], [-1.38, 7.42, 35.61], [-0.5, 5.25, 34.09], [-0.05, 7.97, 33.15], [-1.81, 4.71, 31.53], [-1.37, 7.42, 30.59], [-0.51, 5.27, 28.99], [-0.09, 7.98, 27.64], [-1.77, 4.79, 26.46], [-1.59, 7.46, 24.97], [-0.06, 0.37, 36.51], [0.38, 3.08, 35.61], [-4.89, 8.5, 34.09], [1.7, 3.63, 33.15], [-0.05, 0.38, 31.53], [0.39, 3.09, 30.59], [-4.84, 8.51, 29.04], [1.72, 3.64, 28.0], [0.09, 0.47, 26.66], [0.37, 3.16, 25.65], [1.7, 11.2, 36.51], [-4.01, 6.33, 35.61], [-3.13, 4.17, 34.09], [-2.69, 6.88, 33.15], [1.7, 11.21, 31.53], [-4.01, 6.34, 30.59], [-3.15, 4.21, 28.98], [-2.73, 6.88, 27.65], [1.78, 11.18, 26.5], [-4.18, 6.3, 25.01], [3.45, 6.87, 36.51], [3.89, 9.58, 35.61], [4.77, 7.42, 34.09], [-0.93, 2.55, 33.15], [3.46, 6.88, 31.53], [3.9, 9.59, 30.59], [4.8, 7.43, 29.05], [-1.03, 2.57, 27.91], [3.62, 6.89, 26.56], [3.99, 9.53, 25.24], [-0.94, 10.12, 36.51], [-0.5, 12.83, 35.61], [0.38, 10.67, 34.09], [0.82, 13.38, 33.15], [-0.93, 10.13, 31.53], [-0.49, 12.84, 30.59], [0.41, 10.66, 29.0], [0.82, 13.35, 27.75], [-0.77, 10.16, 26.48], [-0.58, 12.75, 25.34]], "largest_force_eV_per_A": 0.055}, "notes_on_the_results": {"warnings": ["The joined cell has rearranged, moving an atom of Cu in AgCu₂PS₄ by 2.4 Å, and another search could end elsewhere.", "The crystals have begun to react or mix, and the values include that. These atoms have lost at least half of their shortest bonds to their own crystal, and are bonded to the other: 1 P of AgCu₂PS₄ (from S to Ti), 1 S of AgCu₂PS₄ (from Cu to Ti) and 3 S of AgCu₂PS₄ (from P to Ti)."]}, "run_times": ["structure search with the learned potential PET-MAD and D3 (166 atoms): 607 s on 16 vCPUs (AMD EPYC).", "r²SCAN+rVV10 potentials and edges of a bulk crystal in our DFT code (16 atoms): 9 s on 16 vCPUs (AMD EPYC).", "HSE06 band edges of a bulk crystal in our DFT code (16 atoms): 15 s on 16 vCPUs (AMD EPYC).", "r²SCAN+rVV10 relaxation of a slab in our DFT code, 3 runs (70 to 166 atoms): 46 to 2,232 s each on 16 vCPUs (AMD EPYC).", "r²SCAN+rVV10 single point of a slab in our DFT code (166 atoms): 261 s on 60 vCPUs (AMD EPYC).", "r²SCAN+rVV10 single point of a slab in our DFT code, 2 runs (70 to 96 atoms): 62 to 97 s each on 16 vCPUs (AMD EPYC)."]}